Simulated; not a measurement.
{"capacitor": "A film of polar (Pca2₁) Hf₀.₅Zr₀.₅O₂ (001), 8 cation planes thick, at the polar bulk's lattice, between IrAl(110) electrodes, polarised upwards, with one O vacancy in the outermost layer at the bottom face", "model": "It's a periodic stack at 0 K, which starts as one domain with abrupt, coherent interfaces, though the search may move their outermost anions. One slab of the electrode joins the film's top to the next image's bottom, which shorts the capacitor. The cell's area is 79.2 Å², each plane has 6 of the film's cations, and the electrodes are strained onto it. The alloy is one ordered arrangement, with the same composition in every layer, so its gap can differ from a random alloy's. Unless a change is named, the film starts stoichiometric, with each face ending in half of a plane of O, one for each outermost cation. Polarisation is counted from the cubic fluorite's, with every O kept between its two planes of cations.", "method": "Plane-wave PAW DFT in VASP 6.6.1 at 520 eV, with 2 irreducible k-points, Gaussian smearing of 0.15 eV and no spin. For each face the learned potential PET-MAD proposed structures, from a basin-hopping search of the registry and the outermost atoms' places, at one orientation of the electrode. Where it found several low ones, they were ranked by three DFT steps each, in a film of 6 cation planes whose middle was held as in the bulk. The whole stack's atoms and its third cell vector were then relaxed in r²SCAN+rVV10, with PET-MAD proposing the steps. Every other method is a single point on that structure. In that relaxed stack PET-MAD tried 18 anions to take. After three DFT steps its best starts had 0.22 eV, 0.53 eV, 0.22 eV (from the unrelaxed site), 0.00 eV, 0.30 eV, 1.11 eV (from the unrelaxed site) and 0.00 eV over the one that was relaxed in r²SCAN+rVV10, as a neutral cell. The defect repeats every 79 Å² (1.3×10¹⁴ cm⁻²), with its nearest image 5.2 Å away. A defect can trade electrons with the electrodes, and a charged one is then a sheet of charge, which can cost more than a dilute one would. The O goes to O₂ at 0 K, with no zero-point energy or correction of the molecule's binding. Where atoms took each other's sites, the defect is given where it ended. The emptied site is carried with the cation planes beside it. The bands' shifts are those of the electrostatic potential at the cations. A barrier is the distance from the Fermi level to the film's band edge, extrapolated to its outermost cations along the straight line of the electrostatic potential at its middle's atoms, whose slope is the field. In a polar (001) fluorite that line is fitted with a tail from each face, which falls to 31% a plane, so its field is the one that the middle would have without the faces' distortions. r²SCAN+rVV10's edges are those of a crystal that repeats the film's middle, on a Γ-centred mesh and without spin–orbit coupling. A layer's offset is null where it lacks a fifth or more of the bulk's anions. The outermost layer has the O on both sides of the outermost cations.", "known_errors": "These energies have no measured values to be checked against. Faces of nearly the same energy can have very different barriers, and the search can miss a lower one. Between HfO₂, Hf₀.₅Zr₀.₅O₂ and ZrO₂ on one electrode, beyond the usual shift between those films, 30% of the barriers differed by over 0.25 eV (14% of their mean), and the worst by 2.5 eV, which can reverse the change on switching. So such a difference may come from the face that was found, and not from the film or electrode.", "numerical_checks": "The relaxation took 5 DFT points, and left a largest force of 0.015 eV/Å. A single point with spin ended with no moment over 0.05 µB.", "the_film's_bulk": {"lattice": "stress-free", "atoms_in_its_cell": 12, "that_cell's_r²SCAN+rVV10_edges_A": [5.245, 5.035, 5.057], "angles_deg": [90.0, 90.0, 90.0], "gaps_eV": {"r²SCAN+rVV10": 4.59, "PBEsol": 4.03, "LDA": 3.97, "RPBE": 4.14, "TASK": 5.33, "HSE06": 5.75}, "the_polar_phase's_r²SCAN+rVV10_polarisation_across_the_film_uC_per_cm2": 54.7, "its_PBEsol_optical_permittivity": 5.22}, "the_electrodes": {"crystal": "CsCl-type IrAl", "face": "IrAl(110)", "r²SCAN+rVV10_bulk_a_b_c_A": [2.99, 2.99, 2.99], "principal_strains_to_fit_the_film_percent": [3.1, 1.3], "atomic_planes": 5, "atoms_in_its_first_plane": {"Al": 6, "Ir": 6}}, "energy_to_make_it_eV": {"r²SCAN+rVV10": 3.46, "PBEsol": 3.12, "LDA": 3.58, "RPBE": 2.64, "the_methods_agree_in_sign": "yes", "PBEsol_on_a_finer_k-mesh": 3.11}, "without_the_defect": {"outcome": "It stays polar, with 104% of the bulk's polarisation across its middle.", "r²SCAN+rVV10_barriers_at_the_bottom_and_top_eV": {"for_electrons": [2.14, 2.4], "for_holes": [2.49, 2.22]}, "r²SCAN+rVV10_upward_field_MV_per_cm": 1.5}, "r²SCAN+rVV10_surroundings": {"the_emptied_site": {"height_above_the_bottom_cation_plane_A": -1.31, "its_nearest_atoms_before_A": "Al 1.82; Hf 2.12; Ir 2.18; Zr 2.42; O 2.58; O 2.66; Al 2.69; O 2.72", "and_after_A": "Al 1.77; Ir 2.07; Hf 2.18; O 2.40; Al 2.54; Zr 2.56; O 2.57; O 2.74"}, "electrons_that_the_electrode's_own_atoms_gain_at_the_bottom_and_top_by_Bader": [1.17, 0.02], "cation_planes_from_the_bottom": {"height_A": [0.0, 2.51, 5.05, 7.58, 10.1, 12.62, 15.12, 17.58], "cations'_offset_above_their_layer's_anions_A": [null, 0.28, 0.3, 0.3, 0.3, 0.31, 0.32, null], "that_offset_in_the_bulk_A": [0.29, 0.29, 0.29, 0.29, 0.29, 0.29, 0.29, 0.29], "states_at_the_Fermi_level_per_eV_and_cation": [0.058, 0.002, 0.00014, 1e-05, 2.2e-05, 0.00029, 0.004, 0.066], "cations'_mean_Bader_charge_e": [2.5, 2.67, 2.67, 2.67, 2.67, 2.67, 2.66, 2.44], "that_offset_without_the_defect_A": [null, 0.28, 0.3, 0.3, 0.3, 0.31, 0.32, null], "the_defect's_shift_of_the_bands_against_the_Fermi_level_eV": [-0.02, -0.06, -0.01, 0.0, 0.0, 0.0, 0.0, 0.0]}}, "r²SCAN+rVV10_structure": {"formula": "O95Hf24Zr24Al30Ir30", "cell_A": [[5.245, 0.0, 0.0], [0.005, 15.105, 0.0], [0.132, 7.071, 31.19]], "only_these_atoms_are_printed": "those within 4.5 Å of the defect", "the_emptied_site_x_y_z_A": [0.85, 13.61, -1.31], "atoms_x_y_z_A": "Al 3.70 12.75 -4.83; Ir 1.08 12.73 -4.82; Al 0.17 0.15 -4.79; Ir 2.79 0.15 -4.79; Ir 4.74 13.92 -2.84; Ir 2.81 11.62 -2.81; Al 3.60 1.44 -2.75; Ir 1.12 1.26 -2.75; Al 0.32 11.49 -2.59; Al 2.04 14.04 -2.55; O 4.68 1.57 -1.36; O 4.33 11.52 -1.26; O 3.35 14.22 -1.21; Hf 5.07 15.08 -0.08; Zr 2.73 12.48 0.00; Hf 5.08 9.92 0.02; O 0.98 11.52 0.65; O 0.90 1.49 0.77; O 3.47 0.96 0.81; O 1.52 13.97 0.96; O 3.67 11.05 1.09; O 4.18 13.62 1.14; Hf 0.20 12.49 2.40; Zr 2.79 14.94 2.44"}, "run_times": ["r²SCAN+rVV10 relaxation of the film's bulk crystal in VASP (12 atoms): 974 s on 32 vCPUs (AMD EPYC).", "r²SCAN+rVV10, PBEsol, LDA, RPBE, TASK band edges of the film's bulk crystal in VASP (12 atoms): 110 s on 32 vCPUs (AMD EPYC).", "HSE06 band edges of the film's bulk crystal in VASP (12 atoms): 2,856 s on 32 vCPUs (AMD EPYC).", "r²SCAN+rVV10 Berry phases and PBEsol optical permittivity of the film's bulk crystal in VASP (12 atoms): 1,084 s on 32 vCPUs (AMD EPYC).", "r²SCAN+rVV10 relaxation of an electrode's bulk crystal in VASP (2 atoms): 121 s on 16 vCPUs (AMD EPYC).", "r²SCAN+rVV10 relaxation and single points of a molecule in VASP (2 atoms): 313 s on 16 vCPUs (AMD EPYC).", "search for an interface's structure with the learned potential PET-MAD, 2 runs (132 atoms): 449 to 918 s each on 32 vCPUs (AMD EPYC, Intel Xeon).", "first relaxation of a capacitor with the learned potential PET-MAD, 8 runs (168 to 204 atoms): 16 to 25 s each on 8 vCPUs (AMD EPYC, Intel Xeon).", "r²SCAN+rVV10 relaxation of a capacitor in VASP, with steps from PET-MAD, 17 runs (168 to 204 atoms): 1,767 to 6,249 s each on 32 vCPUs (AMD EPYC, Intel Xeon).", "search for a defect's site with the learned potential PET-MAD, 3 runs (204 atoms): 140 to 152 s each on 32 vCPUs (AMD EPYC, Intel Xeon).", "r²SCAN+rVV10 single point of a capacitor in VASP, with Bader charges by critic2, 2 runs (203 to 204 atoms): 1,153 to 1,375 s each on 32 vCPUs (AMD EPYC, Intel Xeon).", "PBEsol, LDA, RPBE single points of a capacitor in VASP, 2 runs (203 to 204 atoms): 1,622 to 2,348 s each on 32 vCPUs (AMD EPYC).", "PBEsol single point of a capacitor in VASP, 2 runs (203 to 204 atoms): 1,572 to 2,051 s each on 32 vCPUs (AMD EPYC, Intel Xeon).", "r²SCAN+rVV10 single point of a capacitor with spin in VASP, 2 runs (203 to 204 atoms): 2,742 to 3,045 s each on 32 vCPUs (AMD EPYC).", "TASK single point of a capacitor in VASP (204 atoms): 1,522 s on 32 vCPUs (AMD EPYC).", "r²SCAN+rVV10 band edges and Berry phase of a crystal that repeats the film's middle in VASP (12 atoms): 137 s on 32 vCPUs (AMD EPYC)."]}